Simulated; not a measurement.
{"series": "Adsorption of the chlorosilanes on GaN(10-10), with one F on each top Ga and one H on each top N", "what_changes": "the number of Cl", "about": "These values are gathered from the members' own records, and the series may have further members that aren't given here. A pair of members is compared in the methods that have both. The methods disagree on it if two put it in opposite orders, each by more than any stated margin, and it's otherwise too close to tell if one is within that margin. Signs are counted likewise. A percentage is null where the mean size is within the margin. Agreement between methods doesn't show that they're right.", "quantities": [{"quantity": "adsorption energy, in eV", "methods_and_checks": ["Plane-wave PAW DFT, with one adsorbate in a periodic slab's cell. A learned potential proposed the poses, r²SCAN+rVV10 relaxed the best, and the other functionals took its lowest structure, which they relaxed again on metals and left as it was elsewhere, so another form may be lower in them. Each value is for the lowest structure found in which the adsorbate stays whole, counted from the clean slab and the free adsorbate, and is negative for binding. A member that reacted in every start, or in effect in its lowest structure, is missing. Reactions weren't searched for and no barrier was calculated, so a member with no remark on a lower product may be only metastable too. Members can also differ in their cell, as each one's coverage shows, and unlike surfaces in their slab's thickness and in how fully they're ended."], "members": [{"member": "SiH4", "note": "1.0 per nm²; no bond to the surface; its class is unchecked against measurements", "r²SCAN+rVV10": -0.32, "rev-vdW-DF2": -0.28, "RPBE-D3": -0.29, "HSE06-D3": -0.36, "ωB97M-V": -0.35}, {"member": "SiH2Cl2", "note": "1.0 per nm²; no bond to the surface; the search also met a lower product of a reaction, at -1.36 eV in r²SCAN+rVV10; its class is unchecked against measurements", "r²SCAN+rVV10": -0.54, "rev-vdW-DF2": -0.44, "RPBE-D3": -0.47, "HSE06-D3": -0.58, "ωB97M-V": -0.58}, {"member": "SiCl4", "note": "1.0 per nm²; no bond to the surface; the search also met a lower product of a reaction, at -1.43 eV in r²SCAN+rVV10; its class is unchecked against measurements", "r²SCAN+rVV10": -0.51, "rev-vdW-DF2": -0.39, "RPBE-D3": -0.44, "HSE06-D3": -0.57, "ωB97M-V": -0.54}], "agreement": {"margin": 0.05, "all methods": {"on_each_member's_sign": {"agree": 3, "disagree": 0}, "on_each_pair's_order": {"agree": 2, "disagree": 0, "too_close_to_tell": 1}}, "rev-vdW-DF2 against r²SCAN+rVV10": {"on_each_member's_sign": {"agree": 3, "disagree": 0}, "on_each_pair's_order": {"agree": 2, "disagree": 0, "too_close_to_tell": 1}, "mean_difference": 0.0867, "mean_absolute_difference_as_percent_of_the_mean_size": 19.0, "mean_absolute_difference_in_changes_between_members_as_percent_of_their_mean_size": 36.4}, "RPBE-D3 against r²SCAN+rVV10": {"on_each_member's_sign": {"agree": 3, "disagree": 0}, "on_each_pair's_order": {"agree": 2, "disagree": 0, "too_close_to_tell": 1}, "mean_difference": 0.0567, "mean_absolute_difference_as_percent_of_the_mean_size": 12.4, "mean_absolute_difference_in_changes_between_members_as_percent_of_their_mean_size": 18.2}, "HSE06-D3 against r²SCAN+rVV10": {"on_each_member's_sign": {"agree": 3, "disagree": 0}, "on_each_pair's_order": {"agree": 2, "disagree": 0, "too_close_to_tell": 1}, "mean_difference": -0.0467, "mean_absolute_difference_as_percent_of_the_mean_size": 10.2, "mean_absolute_difference_in_changes_between_members_as_percent_of_their_mean_size": 9.1}, "ωB97M-V against r²SCAN+rVV10": {"on_each_member's_sign": {"agree": 3, "disagree": 0}, "on_each_pair's_order": {"agree": 2, "disagree": 0, "too_close_to_tell": 1}, "mean_difference": -0.0333, "mean_absolute_difference_as_percent_of_the_mean_size": 7.3, "mean_absolute_difference_in_changes_between_members_as_percent_of_their_mean_size": 4.5}}}]}